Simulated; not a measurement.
{"material": "P6₃/mmc WSe₂(0001) on P2/c YTaO₄(001)", "family": "junctions of semiconductors and insulators", "design": {"substrate": "YTaO4", "film": "WSe2", "fit": 1}, "method": "One abrupt interface between two stoichiometric slabs in vacuum, at 0 K, with the film strained to the substrate. Indices are on the axes of each space group's standard setting. Each crystal was relaxed beforehand in r²SCAN+rVV10 in VASP. The learned potential PET-MAD ranked its faces and endings, and with D3 chose the arrangement, and but for magnetic metals and some other magnets set the film's thinning and inner displacements and each slab's far face, which DFT holds as they are. r²SCAN+rVV10 in our DFT code (PAW, 480 eV, dipole correction) relaxed up to 6 Å on each side of the interface, and the same atoms of each slab alone, for up to three pairs of endings. The values are those of the pair with the highest work of separation less the cost of its two cuts, which is the potential's less what the bare slabs gain in DFT. Band edges are those of the unstrained bulk crystals in HSE06, plus any spin–orbit shift from r²SCAN in VASP, lined up by the atoms' potentials in each slab's middle, and followed to the interface along any field there.", "check_against_measurements": {"summary": "The valence offsets were compared with published measurements on 103 pairs, whatever face was measured, and the conduction offsets on 40, many of them derived from measured gaps. They were 0.91 and 0.93 eV off (root mean square). Half of the valence offsets were within 0.38 eV, but 19 missed by over 1 eV, and the worst by 3.9 eV. Sorted afterwards, those with a face that is said to be made neutral by a partly filled plane, or with a warning of a field, did no better than predicting no change, and those with a gap of over 6 eV were about 1.2 eV off. The work and the dipole are unchecked. About a fifth of the library was added after this comparison: most of its magnets, ordered alloys and semimetals, every crystal of over 24 atoms, and those with Pr, Nd or a noble gas.", "properties": {"valence offset": {"bar": "missed, with a mean error in a change of 0.92 eV, against a bar of 0.35 and 1.76 for predicting no change", "least_change_taken_as_resolved": "0.95 eV"}, "conduction offset": {"bar": "missed, with a mean error in a change of 0.70 eV, against a bar of 0.35 and 1.42 for predicting no change", "least_change_taken_as_resolved": "0.95 eV"}}}, "warnings": ["Nothing tests how far the two crystals would react in time, or whether this interface could be grown. Other faces, endings or oxygen contents can give very different values."], "caution": "Some of these results are doubtful; see the notes after them.", "substrate": {"formula": "YTaO4", "space_group": "P2/c", "lattice_lengths_A": [5.108, 5.432, 5.293], "face": "(001)", "cells_in_the_ending": 1, "outer_planes_before_relaxing": "O, O at 0.5 Å, YTa at 1.3 Å, O at 2.1 Å (the cut goes through a plane of O₂, and leaves it partly filled, with O)", "on_the_relaxed_bare_face": "each element's outermost atom lies at a depth of 0.0 Å for O, 1.1 Å for Ta and 1.1 Å for Y", "hse06_gap_eV": 5.63, "r2scan_rvv10_gap_without_spin_orbit_coupling_eV": 4.56, "spin_orbit_coupling_included": true, "bare_ionisation_energy_eV": 8.63, "bare_electron_affinity_eV": 3.0}, "film": {"formula": "WSe2", "space_group": "P6_3/mmc", "lattice_lengths_A": [3.299, 3.299, 13.083], "face": "(0001)", "cells_in_the_ending": 1, "outer_planes_before_relaxing": "Se, W at 1.7 Å", "on_the_relaxed_bare_face": "each element's outermost atom lies at a depth of 0.0 Å for Se and 1.7 Å for W", "note": "The lattice lengths are the unstrained crystal's, and the bare levels the strained film's.", "hse06_gap_eV": 1.42, "r2scan_rvv10_gap_without_spin_orbit_coupling_eV": 1.12, "spin_orbit_coupling_included": true, "bare_ionisation_energy_eV": 5.06, "bare_electron_affinity_eV": 3.64}, "fit": "6 cells of WSe₂(0001) on 2 of YTaO₄(001), with [1-100] along [010], in 55.5 Å² and 156 atoms; the film is strained by +3.2% and −5.0% in the plane and +0.9% along its normal", "values": {"valence_offset_eV": 3.42, "conduction_offset_eV": -0.79, "work_of_separation_J_per_m2": 0.33, "shortest_distance_across_A": 3.07, "interface_dipole_eV": -0.15, "alignment": "straddling (type I), with the lower conduction edge in WSe₂ and the higher valence edge in WSe₂"}, "standard_errors": {}, "definitions": {"valence_offset_eV": "The film's valence edge less the substrate's.", "conduction_offset_eV": "The film's conduction edge less the substrate's.", "work_of_separation_J_per_m2": "The energy to part the interface into two relaxed slabs, with the film still strained.", "shortest_distance_across_A": "The shortest distance between an atom of the substrate and one of the film.", "interface_dipole_eV": "How far joining raises the film's levels against the substrate's, from where a common vacuum level puts them."}, "search": ["the learned potential PET-MAD, with D3's dispersion, relaxed 32 placings, and has a work of separation of 0.33 J/m² for this one", "YTaO₄ ends, before relaxing and in one cell of its face, in O, O at 0.5 Å, YTa at 1.3 Å, O at 2.1 Å (the cut goes through a plane of O₂, and leaves it partly filled, with O)", "WSe₂ ends, before relaxing and in one cell of its face, in Se, W at 1.7 Å"], "other_endings": [], "bonding": "shortest distance across 3.07 Å (Se–O, the film's atom first); contacts within 1.17 times their covalent radii and 0.7 Å of both atoms' shortest: none", "structure": {"cell_A": [[0.0, 5.432, 0.0], [-10.216, 0.0, 0.0], [0.0, 0.0, 57.6]], "symbols": "O O Y Ta O O O O Y Ta O O O O Y Ta O O O O Y Ta O O O O Y Ta O O O O Y Ta O O O O Y Ta O O O O Y Ta O O O O Y Ta O O O O Y Ta O O O O Y Ta O O O O Y Ta O O O O Y Ta O O O O Y Ta O O Se W Se Se W Se Se W Se Se W Se Se W Se Se W Se Se W Se Se W Se Se W Se Se W Se Se W Se Se W Se Se W Se Se W Se Se W Se Se W Se Se W Se Se W Se Se W Se Se W Se Se W Se Se W Se Se W Se Se W Se", "substrate_atoms": 84, "positions_from_the_learned_potential_A": [[-4.91, 2.72, 6.87], [-1.8, 0.32, 7.04], [-3.28, 4.14, 7.96], [-0.7, 1.51, 7.92], [-4.49, 0.37, 8.67], [-2.02, 2.47, 9.01], [-4.66, 2.99, 9.48], [-2.07, 5.03, 9.74], [-3.46, 1.29, 10.56], [-0.89, 3.82, 10.57], [-4.86, 5.04, 11.38], [-2.24, 3.03, 11.79], [-4.97, 2.42, 12.0], [-2.38, 0.44, 12.42], [-3.75, 4.16, 13.21], [-1.2, 1.66, 13.21], [-0.02, 0.44, 14.0], [-2.53, 2.38, 14.48], [-0.17, 3.05, 14.56], [-2.68, 4.99, 15.05], [-4.06, 1.27, 15.84], [-1.5, 3.77, 15.84], [-0.32, 4.99, 16.63], [-2.83, 3.05, 17.11], [-0.47, 2.38, 17.19], [-2.98, 0.44, 17.67], [-4.36, 4.16, 18.47], [-1.8, 1.66, 18.47], [-0.62, 0.44, 19.26], [-3.13, 2.43, 19.69], [-0.75, 3.04, 19.9], [-3.25, 5.05, 20.3], [-4.64, 1.29, 21.1], [-2.1, 3.83, 21.1], [-0.93, 5.04, 21.96], [-3.42, 2.98, 22.2], [-0.96, 2.48, 22.67], [-3.63, 0.38, 23.01], [-4.83, 4.15, 23.72], [-2.31, 1.53, 23.73], [-1.2, 0.37, 24.63], [-3.19, 2.75, 24.79], [-10.01, 2.72, 6.87], [-6.91, 0.32, 7.04], [-8.39, 4.14, 7.96], [-5.81, 1.51, 7.92], [-9.6, 0.37, 8.67], [-7.12, 2.47, 9.01], [-9.77, 2.99, 9.48], [-7.18, 5.03, 9.74], [-8.57, 1.29, 10.56], [-6.0, 3.82, 10.57], [-9.97, 5.04, 11.38], [-7.35, 3.03, 11.79], [-10.08, 2.42, 12.0], [-7.49, 0.44, 12.42], [-8.86, 4.16, 13.21], [-6.31, 1.66, 13.21], [-5.13, 0.44, 14.0], [-7.64, 2.38, 14.48], [-5.28, 3.05, 14.56], [-7.79, 4.99, 15.05], [-9.16, 1.27, 15.84], [-6.61, 3.77, 15.84], [-5.43, 4.99, 16.63], [-7.94, 3.05, 17.11], [-5.58, 2.38, 17.19], [-8.09, 0.44, 17.67], [-9.46, 4.16, 18.47], [-6.91, 1.66, 18.47], [-5.73, 0.44, 19.26], [-8.23, 2.42, 19.7], [-5.86, 3.03, 19.9], [-8.36, 5.04, 20.31], [-9.76, 1.3, 21.11], [-7.22, 3.82, 21.1], [-6.05, 5.03, 21.94], [-8.53, 2.98, 22.22], [-6.06, 2.46, 22.68], [-8.74, 0.37, 23.02], [-9.94, 4.15, 23.73], [-7.4, 1.5, 23.74], [-6.31, 0.29, 24.62], [-8.27, 2.71, 24.82], [-9.42, 5.15, 50.73], [-7.72, 0.59, 49.05], [-9.42, 5.15, 47.38], [-7.73, 0.58, 44.04], [-9.44, 5.14, 42.36], [-7.73, 0.58, 40.68], [-9.43, 5.14, 37.43], [-7.73, 0.58, 35.75], [-9.43, 5.14, 34.07], [-7.78, 4.28, 30.85], [-9.48, 3.4, 29.19], [-7.78, 4.29, 27.52], [-2.61, 5.15, 50.73], [-0.91, 0.59, 49.05], [-2.61, 5.15, 47.38], [-0.92, 0.58, 44.04], [-2.63, 5.14, 42.36], [-0.92, 0.58, 40.68], [-2.62, 5.14, 37.43], [-0.92, 0.58, 35.75], [-2.62, 5.14, 34.07], [-0.97, 4.27, 30.85], [-2.67, 3.4, 29.18], [-0.96, 4.27, 27.51], [-0.91, 2.43, 50.73], [-9.42, 3.31, 49.05], [-0.91, 2.44, 47.38], [-9.44, 3.3, 44.04], [-0.92, 2.42, 42.36], [-9.44, 3.3, 40.68], [-0.92, 2.42, 37.43], [-9.43, 3.29, 35.75], [-0.92, 2.42, 34.07], [-9.48, 1.56, 30.86], [-0.97, 0.68, 29.19], [-9.49, 1.56, 27.52], [-6.02, 5.15, 50.73], [-4.32, 0.59, 49.05], [-6.02, 5.15, 47.38], [-4.33, 0.58, 44.04], [-6.03, 5.14, 42.36], [-4.33, 0.58, 40.68], [-6.03, 5.14, 37.43], [-4.32, 0.58, 35.75], [-6.03, 5.14, 34.07], [-4.37, 4.28, 30.85], [-6.08, 3.41, 29.19], [-4.38, 4.28, 27.5], [-4.31, 2.43, 50.73], [-2.61, 3.31, 49.05], [-4.32, 2.44, 47.38], [-2.63, 3.3, 44.04], [-4.33, 2.42, 42.36], [-2.63, 3.3, 40.68], [-4.32, 2.42, 37.43], [-2.62, 3.29, 35.75], [-4.32, 2.42, 34.07], [-2.67, 1.56, 30.85], [-4.38, 0.69, 29.18], [-2.67, 1.55, 27.53], [-7.72, 2.43, 50.73], [-6.02, 3.31, 49.05], [-7.72, 2.44, 47.38], [-6.03, 3.3, 44.04], [-7.73, 2.42, 42.36], [-6.03, 3.3, 40.68], [-7.73, 2.42, 37.43], [-6.03, 3.29, 35.75], [-7.73, 2.42, 34.07], [-6.07, 1.57, 30.85], [-7.78, 0.7, 29.19], [-6.08, 1.58, 27.52]], "relaxed_positions_A": [[-4.91, 2.72, 6.87], [-1.8, 0.32, 7.04], [-3.28, 4.14, 7.96], [-0.7, 1.51, 7.92], [-4.49, 0.37, 8.67], [-2.02, 2.47, 9.01], [-4.66, 2.99, 9.48], [-2.07, 5.03, 9.74], [-3.46, 1.29, 10.56], [-0.89, 3.82, 10.57], [-4.86, 5.04, 11.38], [-2.24, 3.03, 11.79], [-4.97, 2.42, 12.0], [-2.38, 0.44, 12.42], [-3.75, 4.16, 13.21], [-1.2, 1.66, 13.21], [-0.02, 0.44, 14.0], [-2.53, 2.38, 14.48], [-0.17, 3.05, 14.56], [-2.68, 4.99, 15.05], [-4.06, 1.27, 15.84], [-1.5, 3.77, 15.84], [-0.32, 4.99, 16.63], [-2.83, 3.05, 17.11], [-0.47, 2.38, 17.19], [-2.98, 0.44, 17.67], [-4.36, 4.16, 18.47], [-1.8, 1.66, 18.47], [-0.62, 0.44, 19.26], [-3.14, 2.42, 19.68], [-0.76, 3.04, 19.88], [-3.26, 5.04, 20.3], [-4.66, 1.29, 21.11], [-2.11, 3.81, 21.1], [-0.97, 5.05, 21.95], [-3.45, 2.97, 22.19], [-0.98, 2.5, 22.62], [-3.65, 0.38, 23.01], [-4.85, 4.16, 23.75], [-2.32, 1.54, 23.7], [-1.19, 0.39, 24.6], [-3.18, 2.77, 24.76], [-10.01, 2.72, 6.87], [-6.91, 0.32, 7.04], [-8.39, 4.14, 7.96], [-5.81, 1.51, 7.92], [-9.6, 0.37, 8.67], [-7.12, 2.47, 9.01], [-9.77, 2.99, 9.48], [-7.18, 5.03, 9.74], [-8.57, 1.29, 10.56], [-6.0, 3.82, 10.57], [-9.97, 5.04, 11.38], [-7.35, 3.03, 11.79], [-10.08, 2.42, 12.0], [-7.49, 0.44, 12.42], [-8.86, 4.16, 13.21], [-6.31, 1.66, 13.21], [-5.13, 0.44, 14.0], [-7.64, 2.38, 14.48], [-5.28, 3.05, 14.56], [-7.79, 4.99, 15.05], [-9.16, 1.27, 15.84], [-6.61, 3.77, 15.84], [-5.43, 4.99, 16.63], [-7.94, 3.05, 17.11], [-5.58, 2.38, 17.19], [-8.09, 0.44, 17.67], [-9.46, 4.16, 18.47], [-6.91, 1.66, 18.47], [-5.73, 0.44, 19.26], [-8.25, 2.42, 19.68], [-5.87, 3.04, 19.88], [-8.37, 5.04, 20.3], [-9.76, 1.29, 21.11], [-7.22, 3.81, 21.1], [-6.07, 5.05, 21.95], [-8.55, 2.98, 22.2], [-6.09, 2.48, 22.64], [-8.76, 0.37, 23.0], [-9.97, 4.16, 23.74], [-7.42, 1.52, 23.71], [-6.33, 0.33, 24.61], [-8.29, 2.73, 24.77], [-9.47, 4.95, 50.87], [-7.77, 0.39, 49.19], [-9.47, 4.95, 47.52], [-7.78, 0.38, 44.18], [-9.48, 4.94, 42.5], [-7.78, 0.38, 40.83], [-9.48, 4.94, 37.57], [-7.78, 0.38, 35.89], [-9.48, 4.94, 34.22], [-7.78, 4.27, 30.86], [-9.48, 3.39, 29.19], [-7.78, 4.28, 27.52], [-2.66, 4.95, 50.87], [-0.96, 0.39, 49.19], [-2.66, 4.95, 47.52], [-0.97, 0.38, 44.18], [-2.67, 4.94, 42.5], [-0.97, 0.38, 40.83], [-2.67, 4.94, 37.57], [-0.97, 0.38, 35.89], [-2.67, 4.94, 34.22], [-0.97, 4.25, 30.85], [-2.67, 3.39, 29.17], [-0.95, 4.25, 27.5], [-0.95, 2.23, 50.87], [-9.47, 3.11, 49.19], [-0.96, 2.23, 47.52], [-9.48, 3.1, 44.18], [-0.97, 2.22, 42.5], [-9.48, 3.09, 40.83], [-0.97, 2.22, 37.57], [-9.48, 3.09, 35.89], [-0.96, 2.22, 34.22], [-9.48, 1.55, 30.86], [-0.96, 0.67, 29.19], [-9.48, 1.54, 27.51], [-6.06, 4.95, 50.87], [-4.36, 0.39, 49.19], [-6.07, 4.95, 47.52], [-4.38, 0.38, 44.18], [-6.08, 4.94, 42.5], [-4.38, 0.38, 40.83], [-6.07, 4.94, 37.57], [-4.37, 0.38, 35.89], [-6.07, 4.94, 34.22], [-4.37, 4.27, 30.85], [-6.08, 3.4, 29.19], [-4.38, 4.27, 27.5], [-4.36, 2.23, 50.87], [-2.66, 3.11, 49.19], [-4.36, 2.23, 47.52], [-2.67, 3.1, 44.18], [-4.38, 2.22, 42.5], [-2.67, 3.09, 40.83], [-4.37, 2.22, 37.57], [-2.67, 3.09, 35.89], [-4.37, 2.22, 34.22], [-2.67, 1.55, 30.85], [-4.37, 0.68, 29.18], [-2.66, 1.53, 27.52], [-7.77, 2.23, 50.87], [-6.07, 3.11, 49.19], [-7.77, 2.23, 47.52], [-6.08, 3.1, 44.18], [-7.78, 2.22, 42.5], [-6.08, 3.09, 40.83], [-7.78, 2.22, 37.57], [-6.07, 3.09, 35.89], [-7.78, 2.22, 34.22], [-6.07, 1.55, 30.86], [-7.78, 0.68, 29.19], [-6.08, 1.56, 27.52]], "largest_force_eV_per_A": 0.063}, "notes_on_the_results": {"warnings": ["YTaO₄'s bare levels, and so the dipole, are those of its partly filled plane, and may be far from a real surface's. So may the line-up, where the crystals hardly bond.", "The joined cell has rearranged, moving an atom of Se in WSe₂ by 1.6 Å, and another search could end elsewhere.", "Alone, the slab of WSe₂ has rearranged, moving an atom of Se by 1.7 Å, much as in the joined cell. Its bare levels are that slab's, and the work is measured against it."]}, "run_times": ["structure search with the learned potential PET-MAD and D3 (156 atoms): 254 s on 16 vCPUs (AMD EPYC).", "r²SCAN+rVV10 potentials and edges of a bulk crystal in our DFT code, 2 runs (6 to 12 atoms): 4 to 6 s each on 16 vCPUs (AMD EPYC).", "HSE06 band edges of a bulk crystal in our DFT code, 2 runs (6 to 12 atoms): 12 to 15 s each on 16 vCPUs (AMD EPYC).", "r²SCAN+rVV10 relaxation of a slab in our DFT code, 3 runs (72 to 156 atoms): 47 to 615 s each on 16 vCPUs (AMD EPYC).", "r²SCAN+rVV10 single point of a slab in our DFT code, 3 runs (72 to 156 atoms): 39 to 271 s each on 16 vCPUs (AMD EPYC)."]}